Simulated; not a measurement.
{"material": "P2₁/m MoTe₂(001) on R-3m AgScO₂(0001)", "family": "metals on semiconductors and insulators", "design": {"substrate": "AgScO2", "film": "MoTe2 P2_1/m", "fit": 1}, "method": "One abrupt interface between two stoichiometric slabs in vacuum, at 0 K, with the film strained to the substrate. Indices are on the axes of each space group's standard setting. Each crystal was relaxed beforehand in r²SCAN+rVV10 in VASP. The learned potential PET-MAD ranked its faces and endings, and with D3 chose the arrangement, and but for magnetic metals and some other magnets set the film's thinning and inner displacements and each slab's far face, which DFT holds as they are. r²SCAN+rVV10 in our DFT code (PAW, 480 eV, dipole correction) relaxed up to 6 Å on each side of the interface, and the same atoms of each slab alone, for up to three pairs of endings. The values are those of the pair with the highest work of separation less the cost of its two cuts, which is the potential's less what the bare slabs gain in DFT. Band edges are those of the unstrained bulk crystals in HSE06, plus any spin–orbit shift from r²SCAN in VASP, lined up by the atoms' potentials in each slab's middle, and followed to the interface along any field there.", "check_against_measurements": {"summary": "The barriers were compared with published measurements on 249 pairs, whatever face was measured and with a pair's two barriers related by its measured gap, and were 0.45 eV off for electrons and 0.53 for holes (root mean square), with the largest misses on wide gaps. Their differences between two substrates under one metal beat predicting none, though for electrons only narrowly without the gaps of over 5 eV, but those between two metals on one substrate didn't: they were 0.44 eV off against 0.38, though 70% of those measured at 0.2 eV or more had the right sign. The works were compared with those of 62 pairs, mostly from liquid drops on ceramics or glass and then raised by 28% (the median by which the solid metals' calculated surface energies exceed their liquids' measured surface tensions), and were 0.76 J/m² too high on average, most of all on nitrides, SiC and diamond, and their differences were worse than predicting none (1.04 against 0.54 J/m²). The dipole is unchecked. Where two metals' barriers were calculated to differ by 0.65 eV or more, the measured difference was typically a third of that, so a ranking of metals is the calculation's, and may not hold in real contacts. The 25 electron barriers that were calculated at 0.6 eV or less, with 1.5 eV or more for holes, were 0.5 eV too low on average. About a fifth of the library was added after this comparison: most of its magnets, ordered alloys and semimetals, every crystal of over 24 atoms, and those with Pr, Nd or a noble gas. Eleven electron barriers with those metals, seven of them Cr's, were then 0.77 eV off, or 0.43 without Cr on BN, which was 2.2 eV too low. Three more were stopped unfinished.", "properties": {"electron barrier": {"bar": "missed, with an error in a change of substrate of 0.63 eV, against a bar of 0.40 and 1.31 for predicting no change", "least_change_taken_as_resolved": "0.65 eV"}, "hole barrier": {"bar": "missed, with an error in a change of substrate of 0.80 eV, against a bar of 0.40 and 1.71 for predicting no change", "least_change_taken_as_resolved": "0.8 eV"}}, "failed": {"a barrier's change between two metals on one substrate": "an error of 0.44 eV, against a bar of 0.40 and 0.38 for predicting no change", "work of separation": "an error in a change of 1.04 J/m², against a bar of 0.45 and 0.54 for predicting no change"}}, "known_limit": "Against measurements of liquid metals on crystals with a gap, this method's works of separation did worse than predicting no change. They are those of ideal, clean faces, and can be many times the measured ones, above all on diamond, SiC and nitrides. Our DFT code often warns that a k-mesh, which is shifted off Γ, lacks the crystal's symmetry. For 107 bulk crystals with that warning, the HSE06 gaps were within 0.1 eV of VASP's. Its effect on the slabs is untested.", "warnings": ["Nothing tests how far the two crystals would react in time, or whether this interface could be grown. Other faces, endings or oxygen contents can give very different values."], "caution": "Some of these results are doubtful; see the notes after them.", "substrate": {"formula": "AgScO2", "space_group": "R-3m", "lattice_lengths_A": [3.199, 3.199, 18.572], "face": "(0001)", "cells_in_the_ending": 2, "outer_planes_before_relaxing": "Ag, O₂ at 2.1 Å", "on_the_relaxed_bare_face": "each element's outermost atom lies at a depth of 0.0 Å for Ag, 1.4 Å for O and 2.4 Å for Sc", "hse06_gap_eV": 3.52, "r2scan_rvv10_gap_without_spin_orbit_coupling_eV": 2.52, "spin_orbit_coupling_included": true, "bare_ionisation_energy_eV": 4.56, "bare_electron_affinity_eV": 1.04}, "film": {"formula": "MoTe2", "space_group": "P2_1/m", "lattice_lengths_A": [6.331, 3.497, 14.167], "face": "(001)", "cells_in_the_ending": 1, "outer_planes_before_relaxing": "Te, Te at 0.6 Å, Mo₂ at 2.1 Å", "on_the_relaxed_bare_face": "each element's outermost atom lies at a depth of 0.0 Å for Te and 2.0 Å for Mo", "note": "The lattice lengths are the unstrained crystal's, and the bare levels the strained film's.", "bare_work_function_eV": 4.56}, "fit": "5 cells of MoTe₂(001) on 12 of AgScO₂(0001), with [100] along [11-20], in 106.4 Å² and 204 atoms; the film is strained by +1.1% and −4.9% in the plane and +3.4% along its normal", "values": {"electron_barrier_eV": 2.94, "hole_barrier_eV": 0.58, "work_of_separation_J_per_m2": 1.14, "shortest_distance_across_A": 2.61, "interface_dipole_eV": 0.59}, "standard_errors": {"work_of_separation_J_per_m2": 0.02, "shortest_distance_across_A": 0.01}, "definitions": {"electron_barrier_eV": "The substrate's conduction edge less the Fermi level.", "hole_barrier_eV": "The Fermi level less the substrate's valence edge.", "work_of_separation_J_per_m2": "The energy to part the interface into two relaxed slabs, with the film still strained.", "shortest_distance_across_A": "The shortest distance between an atom of the substrate and one of the film.", "interface_dipole_eV": "How far joining raises the film's levels against the substrate's, from where a common vacuum level puts them.", "standard_errors": "Rough allowances for tied endings, a field in a slab, charge in r²SCAN's bands or a semimetal's gap on the k-mesh. They aren't statistical, and leave out the method's own error."}, "search": ["the learned potential PET-MAD, with D3's dispersion, relaxed 30 placings of 2 pairs of endings, and has a work of separation of 1.27 J/m² for this one", "AgScO₂(0001) is made neutral by a partly filled outer plane, and ends, before relaxing and in 2 cells of its face, in Ag, O₂ at 2.1 Å", "MoTe₂ ends, before relaxing and in one cell of its face, in Te, Te at 0.6 Å, Mo₂ at 2.1 Å"], "other_endings": ["in the same DFT with MoTe₂ ending in another arrangement of the same planes, which ranks 0.03 J/m² behind: electron barrier 2.94 eV, hole barrier 0.58 eV, dipole +0.58 eV and work of separation 1.10 J/m², with a bare work function of 4.56 eV for MoTe₂ and Te–Ag nearest across (its joined cell's furthest atom, of Ag, moved 1.98 Å; less sure, for states deep in a bare slab's gap, a rearranged joined cell and a rearranged bare slab)", "another pair of endings ties with the first, in this ranking or in the potential's alone, so its values could have come first"], "bonding": "shortest distance across 2.61 Å (Te–Ag, the film's atom first); contacts within 1.17 times their covalent radii and 0.7 Å of both atoms' shortest: Te–Ag 11.3 per nm² at 2.61–3.28 Å", "structure": {"cell_A": [[-3.199, 5.541, 0.0], [-14.397, -8.312, 0.0], [0.0, 0.0, 44.8]], "symbols": "Ag O O Sc Sc O O Ag Ag O O Sc Sc O O Ag Ag O O Sc Sc O O Ag Ag O O Sc Sc O O Ag Ag O O Sc Sc O O Ag Ag O O Sc Sc O O Ag Ag O O Sc Sc O O Ag Ag O O Sc Sc O O Ag Ag O O Sc Sc O O Ag Ag O O Sc Sc O O Ag Ag O O Sc Sc O O Ag Ag O O Sc Sc O O Ag Ag O O Sc Sc O O Ag Ag O O Sc Sc O O Ag Ag O O Sc Sc O O Ag Ag O O Sc Sc O O Ag Ag O O Sc Sc O O Ag Ag O O Sc Sc O O Ag Te Te Mo Mo Te Te Te Te Mo Mo Te Te Te Te Mo Mo Te Te Te Te Mo Mo Te Te Te Te Mo Mo Te Te Te Te Mo Mo Te Te Te Te Mo Mo Te Te Te Te Mo Mo Te Te Te Te Mo Mo Te Te Te Te Mo Mo Te Te", "substrate_atoms": 144, "positions_from_the_learned_potential_A": [[-4.7, -0.86, 7.14], [-3.21, -0.0, 8.61], [-15.98, -5.53, 8.53], [-1.62, 0.92, 9.55], [-4.78, 0.94, 9.67], [-4.83, -0.94, 10.64], [-3.18, 1.87, 10.63], [-3.2, 1.85, 12.69], [-4.8, -0.92, 12.69], [-3.2, 1.85, 14.75], [-4.8, -0.92, 14.75], [-1.6, 2.77, 15.78], [-3.2, -0.0, 15.78], [-4.8, 0.92, 16.81], [-1.6, 0.92, 16.81], [-1.6, 0.92, 18.88], [-4.8, 0.92, 18.88], [-1.61, 0.94, 20.92], [-4.79, 0.95, 20.93], [-4.79, -0.9, 21.9], [-3.21, 1.87, 22.03], [-3.17, -0.0, 22.98], [-6.38, -0.05, 22.99], [-1.45, 0.92, 24.57], [-9.5, -3.63, 7.14], [-8.01, -2.77, 8.61], [-6.38, 0.01, 8.53], [-6.42, -1.85, 9.55], [-9.58, -1.83, 9.67], [-9.63, -3.71, 10.64], [-7.97, -0.91, 10.63], [-8.0, -0.92, 12.69], [-9.6, -3.69, 12.69], [-8.0, -0.92, 14.75], [-9.6, -3.69, 14.75], [-6.4, -0.0, 15.78], [-8.0, -2.77, 15.78], [-9.6, -1.85, 16.81], [-6.4, -1.85, 16.81], [-6.4, -1.85, 18.88], [-9.6, -1.85, 18.88], [-6.41, -1.83, 20.92], [-9.6, -1.82, 20.93], [-9.59, -3.67, 21.89], [-8.02, -0.9, 22.02], [-7.97, -2.77, 22.96], [-11.18, -2.82, 22.97], [-6.28, -1.74, 24.55], [-14.3, -6.4, 7.14], [-12.81, -5.54, 8.61], [-11.18, -2.76, 8.53], [-11.22, -4.62, 9.55], [-14.38, -4.6, 9.67], [-14.42, -6.48, 10.64], [-12.77, -3.68, 10.63], [-12.8, -3.69, 12.69], [-14.4, -6.47, 12.69], [-12.8, -3.69, 14.75], [-14.4, -6.47, 14.75], [-11.2, -2.77, 15.78], [-12.8, -5.54, 15.78], [-14.4, -4.62, 16.81], [-11.2, -4.62, 16.81], [-11.2, -4.62, 18.88], [-14.4, -4.62, 18.88], [-11.21, -4.6, 20.92], [-14.39, -4.59, 20.94], [-14.4, -6.44, 21.91], [-12.82, -3.68, 22.03], [-12.77, -5.55, 22.98], [-15.98, -5.57, 22.98], [-11.06, -4.54, 24.54], [-6.3, 1.91, 7.14], [-4.81, 2.77, 8.61], [-14.38, -8.3, 8.53], [-3.22, 3.69, 9.55], [-3.18, -1.83, 9.67], [-6.43, 1.84, 10.64], [-1.58, -0.91, 10.63], [-4.8, 4.62, 12.69], [-6.4, 1.85, 12.69], [-4.8, 4.62, 14.75], [-6.4, 1.85, 14.75], [-3.2, 5.54, 15.78], [-4.8, 2.77, 15.78], [-6.4, 3.69, 16.81], [-3.2, 3.69, 16.81], [-3.2, 3.69, 18.88], [-6.4, 3.69, 18.88], [-3.18, 3.69, 20.93], [-6.39, 3.68, 20.92], [-6.39, 1.82, 22.01], [-4.78, 4.61, 21.91], [-4.83, 2.8, 22.98], [-4.78, -2.74, 22.98], [-6.35, 3.71, 24.5], [-11.1, -0.86, 7.14], [-9.61, -0.0, 8.61], [-4.79, -2.76, 8.53], [-8.02, 0.92, 9.55], [-7.98, -4.6, 9.67], [-11.23, -0.94, 10.64], [-6.38, -3.68, 10.63], [-9.6, 1.85, 12.69], [-11.2, -0.92, 12.69], [-9.6, 1.85, 14.75], [-11.2, -0.92, 14.75], [-8.0, 2.77, 15.78], [-9.6, -0.0, 15.78], [-11.2, 0.92, 16.81], [-8.0, 0.92, 16.81], [-8.0, 0.92, 18.88], [-11.2, 0.92, 18.88], [-7.98, 0.92, 20.93], [-11.19, 0.91, 20.92], [-11.2, -0.94, 22.02], [-9.58, 1.85, 21.9], [-9.64, 0.04, 22.98], [-9.59, -5.51, 22.97], [-7.87, -4.53, 24.51], [-15.9, -3.63, 7.14], [-14.41, -2.77, 8.61], [-9.58, -5.53, 8.53], [-12.82, -1.85, 9.55], [-12.78, -7.37, 9.67], [-16.02, -3.71, 10.64], [-11.17, -6.45, 10.63], [-14.4, -0.92, 12.69], [-16.0, -3.69, 12.69], [-14.4, -0.92, 14.75], [-16.0, -3.69, 14.75], [-12.8, -0.0, 15.78], [-14.4, -2.77, 15.78], [-16.0, -1.85, 16.81], [-12.8, -1.85, 16.81], [-12.8, -1.85, 18.88], [-16.0, -1.85, 18.88], [-12.78, -1.85, 20.94], [-16.0, -1.86, 20.92], [-15.99, -3.72, 22.02], [-14.39, -0.92, 21.9], [-14.43, -2.73, 22.99], [-14.4, -8.29, 22.98], [-12.67, -7.3, 24.55], [-4.05, 4.86, 37.66], [-15.4, -5.4, 37.1], [-14.17, -7.54, 35.68], [-3.25, 3.47, 35.49], [-2.01, 1.32, 34.09], [-16.56, -3.4, 33.51], [-15.33, -5.55, 30.41], [-3.96, 4.71, 29.86], [-2.04, 1.33, 28.43], [-16.12, -4.17, 28.23], [-14.15, -7.56, 26.88], [-2.88, 2.74, 26.24], [-6.93, 3.2, 37.66], [-3.88, 1.25, 37.1], [-2.65, -0.89, 35.68], [-6.13, 1.81, 35.49], [-4.89, -0.34, 34.09], [-5.05, 3.25, 33.51], [-3.78, 1.1, 30.46], [-6.85, 3.04, 29.92], [-4.91, -0.34, 28.5], [-4.61, 2.47, 28.3], [-2.68, -0.95, 26.97], [-5.71, 1.03, 26.29], [-9.81, 1.53, 37.66], [-6.76, -0.41, 37.1], [-5.53, -2.56, 35.68], [-9.01, 0.15, 35.49], [-7.77, -2.0, 34.09], [-7.93, 1.59, 33.51], [-6.68, -0.55, 30.5], [-9.72, 1.36, 29.96], [-7.79, -2.01, 28.54], [-7.49, 0.81, 28.31], [-5.55, -2.57, 26.99], [-8.56, -0.65, 26.32], [-12.69, -0.13, 37.66], [-9.64, -2.07, 37.1], [-8.41, -4.22, 35.68], [-11.89, -1.51, 35.49], [-10.65, -3.67, 34.09], [-10.8, -0.07, 33.51], [-9.57, -2.27, 30.52], [-12.64, -0.31, 29.91], [-10.66, -3.66, 28.49], [-10.36, -0.86, 28.36], [-8.38, -4.26, 27.06], [-11.45, -2.25, 26.29], [-15.57, -1.79, 37.66], [-12.52, -3.74, 37.1], [-11.29, -5.88, 35.68], [-14.77, -3.18, 35.49], [-13.53, -5.33, 34.09], [-13.68, -1.73, 33.51], [-12.48, -3.89, 30.44], [-15.5, -1.95, 29.84], [-13.54, -5.33, 28.42], [-13.26, -2.52, 28.24], [-11.28, -5.89, 26.9], [-14.32, -3.97, 26.21]], "relaxed_positions_A": [[-4.7, -0.86, 7.14], [-3.21, -0.0, 8.61], [-15.98, -5.53, 8.53], [-1.62, 0.92, 9.55], [-4.78, 0.94, 9.67], [-4.83, -0.94, 10.64], [-3.18, 1.87, 10.63], [-3.2, 1.85, 12.69], [-4.8, -0.92, 12.69], [-3.2, 1.85, 14.75], [-4.8, -0.92, 14.75], [-1.6, 2.77, 15.78], [-3.2, 0.0, 15.78], [-4.8, 0.92, 16.81], [-1.6, 0.92, 16.81], [-1.6, 0.92, 18.88], [-4.8, 0.92, 18.88], [-1.61, 0.93, 20.93], [-4.8, 0.94, 20.95], [-4.79, -0.91, 21.9], [-3.21, 1.86, 22.04], [-3.17, -0.01, 23.0], [-6.38, -0.05, 23.02], [-1.46, 0.98, 24.57], [-9.5, -3.63, 7.14], [-8.01, -2.77, 8.61], [-6.38, 0.01, 8.53], [-6.42, -1.85, 9.55], [-9.58, -1.83, 9.67], [-9.63, -3.71, 10.64], [-7.97, -0.91, 10.63], [-8.0, -0.92, 12.69], [-9.6, -3.69, 12.69], [-8.0, -0.92, 14.75], [-9.6, -3.69, 14.75], [-6.4, 0.0, 15.78], [-8.0, -2.77, 15.78], [-9.6, -1.85, 16.81], [-6.4, -1.85, 16.81], [-6.4, -1.85, 18.88], [-9.6, -1.85, 18.88], [-6.41, -1.83, 20.93], [-9.6, -1.82, 20.95], [-9.6, -3.68, 21.89], [-8.02, -0.9, 22.03], [-7.97, -2.77, 23.0], [-11.18, -2.83, 23.01], [-6.29, -1.72, 24.55], [-14.3, -6.4, 7.14], [-12.81, -5.54, 8.61], [-11.18, -2.76, 8.53], [-11.22, -4.62, 9.55], [-14.38, -4.6, 9.67], [-14.42, -6.48, 10.64], [-12.77, -3.68, 10.63], [-12.8, -3.69, 12.69], [-14.4, -6.47, 12.69], [-12.8, -3.69, 14.75], [-14.4, -6.47, 14.75], [-11.2, -2.77, 15.78], [-12.8, -5.54, 15.78], [-14.4, -4.62, 16.81], [-11.2, -4.62, 16.81], [-11.2, -4.62, 18.88], [-14.4, -4.62, 18.88], [-11.22, -4.61, 20.93], [-14.4, -4.6, 20.95], [-14.4, -6.45, 21.91], [-12.82, -3.68, 22.03], [-12.77, -5.56, 23.0], [-15.98, -5.59, 23.02], [-11.09, -4.55, 24.54], [-6.3, 1.91, 7.14], [-4.81, 2.77, 8.61], [-14.38, -8.3, 8.53], [-3.22, 3.69, 9.55], [-3.18, -1.83, 9.67], [-6.43, 1.84, 10.64], [-1.58, -0.91, 10.63], [-4.8, 4.62, 12.69], [-6.4, 1.85, 12.69], [-4.8, 4.62, 14.75], [-6.4, 1.85, 14.75], [-3.2, 5.54, 15.78], [-4.8, 2.77, 15.78], [-6.4, 3.69, 16.81], [-3.2, 3.69, 16.81], [-3.2, 3.69, 18.88], [-6.4, 3.69, 18.88], [-3.18, 3.68, 20.95], [-6.39, 3.67, 20.93], [-6.39, 1.82, 22.03], [-4.78, 4.61, 21.91], [-4.83, 2.79, 23.01], [-4.78, -2.74, 23.01], [-6.35, 3.71, 24.51], [-11.1, -0.86, 7.14], [-9.61, -0.0, 8.61], [-4.79, -2.76, 8.53], [-8.02, 0.92, 9.55], [-7.98, -4.6, 9.67], [-11.23, -0.94, 10.64], [-6.38, -3.68, 10.63], [-9.6, 1.85, 12.69], [-11.2, -0.92, 12.69], [-9.6, 1.85, 14.75], [-11.2, -0.92, 14.75], [-8.0, 2.77, 15.78], [-9.6, 0.0, 15.78], [-11.2, 0.92, 16.81], [-8.0, 0.92, 16.81], [-8.0, 0.92, 18.88], [-11.2, 0.92, 18.88], [-7.98, 0.91, 20.95], [-11.19, 0.9, 20.93], [-11.19, -0.95, 22.04], [-9.58, 1.84, 21.92], [-9.64, 0.04, 23.02], [-9.6, -5.51, 23.0], [-7.97, -4.53, 24.51], [-15.9, -3.63, 7.14], [-14.41, -2.77, 8.61], [-9.58, -5.53, 8.53], [-12.82, -1.85, 9.55], [-12.78, -7.37, 9.67], [-16.02, -3.71, 10.64], [-11.17, -6.45, 10.63], [-14.4, -0.92, 12.69], [-16.0, -3.69, 12.69], [-14.4, -0.92, 14.75], [-16.0, -3.69, 14.75], [-12.8, 0.0, 15.78], [-14.4, -2.77, 15.78], [-16.0, -1.85, 16.81], [-12.8, -1.85, 16.81], [-12.8, -1.85, 18.88], [-16.0, -1.85, 18.88], [-12.77, -1.86, 20.95], [-16.0, -1.87, 20.93], [-16.0, -3.72, 22.04], [-14.39, -0.94, 21.9], [-14.42, -2.73, 23.02], [-14.4, -8.29, 23.02], [-12.65, -7.33, 24.55], [-4.13, 4.97, 37.79], [-15.48, -5.29, 37.23], [-14.25, -7.43, 35.81], [-3.33, 3.59, 35.62], [-2.09, 1.43, 34.22], [-16.65, -3.28, 33.64], [-15.32, -5.58, 30.46], [-3.98, 4.73, 29.9], [-2.04, 1.31, 28.47], [-16.12, -4.16, 28.3], [-14.14, -7.56, 26.91], [-2.89, 2.77, 26.31], [-7.01, 3.31, 37.79], [-3.97, 1.36, 37.23], [-2.73, -0.78, 35.81], [-6.21, 1.92, 35.62], [-4.97, -0.23, 34.22], [-5.13, 3.37, 33.64], [-3.78, 1.06, 30.5], [-6.87, 3.05, 29.96], [-4.93, -0.35, 28.54], [-4.63, 2.48, 28.36], [-2.69, -0.96, 26.99], [-5.73, 1.06, 26.34], [-9.89, 1.65, 37.79], [-6.85, -0.3, 37.23], [-5.61, -2.44, 35.81], [-9.09, 0.26, 35.62], [-7.85, -1.89, 34.22], [-8.01, 1.7, 33.64], [-6.68, -0.56, 30.55], [-9.72, 1.39, 29.99], [-7.78, -2.0, 28.58], [-7.5, 0.82, 28.36], [-5.57, -2.57, 26.99], [-8.59, -0.62, 26.38], [-12.77, -0.02, 37.79], [-9.72, -1.96, 37.23], [-8.49, -4.11, 35.81], [-11.97, -1.4, 35.62], [-10.73, -3.56, 34.22], [-10.89, 0.04, 33.64], [-9.55, -2.29, 30.57], [-12.65, -0.29, 29.96], [-10.66, -3.66, 28.55], [-10.37, -0.84, 28.43], [-8.38, -4.27, 27.08], [-11.46, -2.23, 26.37], [-15.65, -1.68, 37.79], [-12.6, -3.62, 37.23], [-11.37, -5.77, 35.81], [-14.85, -3.06, 35.62], [-13.61, -5.22, 34.22], [-13.77, -1.62, 33.64], [-12.47, -3.91, 30.51], [-15.51, -1.93, 29.9], [-13.53, -5.31, 28.48], [-13.26, -2.5, 28.33], [-11.29, -5.88, 26.93], [-14.34, -3.91, 26.29]], "largest_force_eV_per_A": 0.013}, "notes_on_the_results": {"warnings": ["Alone, the slab of AgScO₂ has states deep in its gap, as a face that isn't fully reconstructed does. Its bare levels, the dipole and the work may therefore be far from a real surface's, and so may the line-up where the crystals hardly bond.", "MoTe₂ has few states at its Fermi level, which its faces, strain or doping can therefore move, and it's calculated without spin–orbit coupling.", "The joined cell has rearranged, moving an atom of Ag in AgScO₂ by 2.1 Å, and another search could end elsewhere.", "Alone, the slab of AgScO₂ has rearranged, moving an atom of Ag by 1.8 Å, much as in the joined cell. Its bare levels are that slab's, and the work is measured against it."]}, "run_times": ["structure search with the learned potential PET-MAD and D3 (204 atoms): 345 s on 16 vCPUs (Intel Xeon).", "r²SCAN+rVV10 potentials and edges of a bulk crystal in our DFT code (4 atoms): 5 s on 16 vCPUs (AMD EPYC).", "HSE06 band edges of a bulk crystal in our DFT code (4 atoms): 9 s on 16 vCPUs (AMD EPYC).", "r²SCAN+rVV10 relaxation of a slab in our DFT code, 6 runs (60 to 204 atoms): 193 to 4,421 s each on 16 vCPUs (Intel Xeon).", "r²SCAN+rVV10 single point of a slab in our DFT code, 3 runs (144 to 204 atoms): 183 to 1,217 s each on 60 vCPUs (Intel Xeon).", "r²SCAN+rVV10 single point of a slab in our DFT code, 2 runs (60 atoms): 158 to 164 s each on 16 vCPUs (Intel Xeon)."]}